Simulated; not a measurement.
{"formula": "YMnGa6", "space_group": "P4/mmm", "property": "Bader charges", "method": {"name": "r²SCAN, with Bader's analysis of the density", "program": "our DFT code", "known_error": "In our tests on over 100 crystals, our DFT code's and VASP's mean charges of an element differed by 0.01 e in the median, and by about 0.3 e at most, in perchlorates, where our DFT code's match a calculation with all the electrons."}, "notes": ["Sites are numbered by element in the order of the structure's list, and are given only where an element's atoms differ by 0.05 e or more.", "A Bader charge is not an oxidation state: in a salt it's usually smaller, and in an alloy it also counts how the atoms share the space.", "Our own script averages the atoms' charges, and gives any maximum of the density on a bond between two like atoms of a non-metal or metalloid to those atoms.", "Electrons between the atoms, as in an electride, count as an atom's unless the density has a maximum there.", "The remaining notes are on the crystal's structure and ground state.", "r²SCAN can give a metal moments that are too large, or that the real one lacks, and can choose the wrong order."], "structure": {"cell": {"a": 4.028, "c": 8.9}, "sites": [["Y", "1a", 0, 0, 0], ["Mn", "1b", 0, 0, 0.5], ["Ga", "2h", 0.5, 0.5, 0.136], ["Ga", "4i", 0, 0.5, 0.3183]], "relaxed_in": "r²SCAN", "starting_structure": "a guess, made by putting other elements into a known structure and scaling its cell"}, "values": {"mean_charges_e": {"Y": 1.63, "Mn": 0.3, "Ga": -0.32}, "charges_of_unlike_sites_e": {"Ga1": -0.75, "Ga2": -0.11}, "mean_basin_volumes_Å3": {"Y": 16.7, "Mn": 13.9, "Ga": 19.0}}, "ground_state": {"method": "r²SCAN", "program": "our DFT code", "energy_above_hull_meV_per_atom": 57, "magnetic_order": "antiferromagnetic"}, "run_times": {"this_property": ["Our DFT code, r²SCAN single point with Bader charges (32 atoms, 144 k-points, spin-polarised): 84 s on 16 vCPUs (Intel Xeon)."]}}